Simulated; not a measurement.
{"material": "amorphous Si₅₆Al₂₅Y₁₉ oxynitride with 24% N", "family": "silicate, aluminate and oxynitride glasses", "design": {"Al": 25, "Mg": 0, "Sr": 0, "La": 0, "Y": 19, "Sc": 0, "Ta": 0, "Ti": 0, "nitrogen": 24}, "nominal_atomic_percent": {"Si": 21.63, "Al": 9.65, "Y": 7.34, "O": 46.65, "N": 14.73}, "method": "One small cell of this glass, which a learned potential quenched from the melt. r²SCAN in the DFT code relaxed the atoms without spin, in a cell whose volume the potential had set, and HSE06 was run on the result. A gap lies between a cell's highest filled and lowest empty levels at Γ, so tail and defect states count. The formation energy is from the elements' crystals and O₂ and N₂ molecules, with no correction. The quench is many orders of magnitude faster than any real melt's, and the glass has no hydrogen or pores, so a deposited film may be denser or lighter. This composition may crystallise, unmix or lose nitrogen when it is really melted.", "check_against_measurements": "None of these values has been checked against measurements.", "atoms_in_the_cell": {"Al": 8, "N": 12, "O": 37, "Si": 17, "Y": 6}, "shows_crystalline_order": false, "formation_energy_ev_per_atom": -2.628, "r2scan_gap_ev": 3.458, "hse06_gap_ev": 4.344, "relaxation": {"converged": true, "steps": 6, "energy_change_ev": -0.135, "largest_force_left_ev_per_angstrom": 0.055}, "structure_from_the_learned_potential": {"cubic_cell_side_angstrom": 10.068, "positions_angstrom": {"Al": [[4.923, 4.437, 1.129], [7.685, 5.034, 0.589], [9.804, 2.632, 9.54], [5.456, 6.114, 8.401], [9.654, 7.348, 9.329], [5.645, 8.998, 0.562], [8.255, 4.411, 3.76], [4.197, 1.802, 9.951]], "N": [[2.598, 7.116, 0.642], [2.154, 8.707, 8.863], [0.84, 3.328, 8.157], [1.655, 0.913, 6.751], [0.875, 6.226, 8.582], [7.693, 2.704, 3.884], [0.107, 2.642, 5.157], [5.668, 8.43, 4.721], [6.737, 9.968, 7.62], [6.077, 0.807, 3.061], [4.16, 9.588, 7.066], [8.978, 0.472, 5.539]], "O": [[3.335, 3.248, 6.624], [5.802, 3.269, 2.12], [8.687, 6.394, 0.339], [4.328, 5.529, 5.086], [4.702, 0.374, 0.655], [8.849, 1.137, 9.182], [3.659, 9.67, 3.561], [6.087, 7.326, 7.127], [2.688, 2.047, 2.585], [2.077, 9.85, 1.505], [0.22, 8.303, 0.683], [1.255, 0.345, 4.024], [1.868, 8.385, 6.25], [9.952, 4.864, 3.711], [7.3, 9.583, 0.205], [3.676, 6.147, 8.278], [7.462, 5.147, 5.197], [4.3, 5.644, 2.24], [0.908, 2.503, 0.761], [8.79, 4.969, 7.527], [0.95, 5.119, 6.099], [8.323, 7.525, 3.918], [8.855, 8.528, 8.279], [2.091, 6.96, 3.279], [1.878, 4.739, 1.823], [5.984, 5.296, 10.063], [3.583, 3.34, 0.623], [8.397, 3.462, 0.257], [5.307, 8.014, 9.239], [2.4, 3.92, 4.336], [5.756, 2.302, 9.305], [3.178, 1.746, 8.586], [6.095, 4.673, 7.487], [5.595, 8.293, 2.153], [4.987, 2.922, 4.721], [7.579, 2.79, 6.502], [7.621, 5.298, 2.386]], "Si": [[0.568, 0.942, 5.402], [5.349, 9.428, 3.398], [2.413, 6.894, 8.951], [0.857, 4.124, 4.814], [3.781, 4.011, 5.198], [7.469, 4.468, 6.705], [2.738, 6.148, 2.033], [1.811, 8.661, 0.474], [6.051, 2.385, 3.522], [2.144, 3.166, 1.494], [2.457, 9.478, 7.318], [2.424, 0.475, 2.918], [8.008, 9.844, 8.778], [2.134, 2.39, 7.525], [8.51, 2.074, 5.248], [0.394, 4.908, 7.629], [5.48, 8.765, 7.719]], "Y": [[7.8, 8.599, 5.78], [3.421, 7.692, 5.08], [6.155, 6.542, 3.646], [7.077, 1.677, 0.88], [9.67, 6.88, 2.473], [5.405, 1.809, 7.231]]}}, "structure_relaxed_by_dft": {"cubic_cell_side_angstrom": 10.068, "positions_angstrom": {"Al": [[4.937, 4.417, 1.148], [7.697, 5.044, 0.579], [9.813, 2.632, 9.496], [5.444, 6.118, 8.39], [9.666, 7.376, 9.327], [5.616, 8.994, 0.573], [8.257, 4.414, 3.743], [4.232, 1.801, 9.947]], "N": [[2.589, 7.088, 0.639], [2.144, 8.697, 8.888], [0.85, 3.34, 8.132], [1.654, 0.905, 6.79], [0.866, 6.237, 8.58], [7.731, 2.698, 3.861], [0.128, 2.658, 5.181], [5.674, 8.442, 4.734], [6.725, 9.964, 7.641], [6.088, 0.804, 3.082], [4.141, 9.575, 7.09], [8.992, 0.476, 5.538]], "O": [[3.32, 3.255, 6.582], [5.858, 3.254, 2.094], [8.66, 6.43, 0.317], [4.331, 5.549, 5.106], [4.694, 0.38, 0.669], [8.829, 1.142, 9.191], [3.66, 9.688, 3.596], [6.113, 7.328, 7.151], [2.663, 2.038, 2.583], [2.067, 9.819, 1.547], [0.213, 8.298, 0.711], [1.259, 0.349, 4.057], [1.839, 8.375, 6.287], [9.95, 4.874, 3.712], [7.285, 9.588, 0.214], [3.662, 6.145, 8.263], [7.461, 5.127, 5.187], [4.271, 5.611, 2.246], [0.937, 2.447, 0.705], [8.795, 4.962, 7.502], [0.963, 5.143, 6.088], [8.289, 7.533, 3.913], [8.868, 8.554, 8.283], [2.06, 6.926, 3.26], [1.843, 4.706, 1.779], [5.985, 5.281, 0.009], [3.6, 3.318, 0.631], [8.435, 3.483, 0.239], [5.281, 8.022, 9.245], [2.401, 3.969, 4.308], [5.794, 2.285, 9.305], [3.239, 1.788, 8.557], [6.106, 4.676, 7.493], [5.553, 8.309, 2.172], [4.987, 2.962, 4.677], [7.578, 2.78, 6.488], [7.654, 5.322, 2.375]], "Si": [[0.579, 0.959, 5.43], [5.338, 9.436, 3.417], [2.411, 6.893, 8.954], [0.864, 4.145, 4.807], [3.781, 4.032, 5.175], [7.464, 4.454, 6.691], [2.712, 6.111, 2.022], [1.809, 8.64, 0.498], [6.071, 2.39, 3.519], [2.143, 3.135, 1.465], [2.442, 9.465, 7.34], [2.419, 0.468, 2.943], [8.0, 9.841, 8.787], [2.151, 2.404, 7.515], [8.534, 2.081, 5.246], [0.404, 4.926, 7.616], [5.473, 8.759, 7.73]], "Y": [[7.787, 8.62, 5.768], [3.359, 7.687, 5.079], [6.154, 6.568, 3.691], [7.14, 1.669, 0.875], [9.628, 6.882, 2.463], [5.391, 1.739, 7.237]]}}, "run_times": ["a learned potential's quench at 7 K/ps in LAMMPS, 4 melts to a run, 4 runs (399 to 401 atoms): 3,061 to 3,170 s each on 4 vCPUs (Intel Xeon).", "a learned potential's quench of 6 small cells in LAMMPS (80 atoms): 251 s on 4 vCPUs (AMD EPYC).", "r²SCAN relaxation, 6 runs (80 to 83 atoms): 24 to 38 s each on 16 vCPUs (AMD EPYC, Intel Xeon).", "r²SCAN single point, 6 runs (80 to 83 atoms): 5 to 42 s each on 16 vCPUs (AMD EPYC, Intel Xeon).", "HSE06 single point, 6 runs (80 to 83 atoms): 13 to 46 s each on 16 vCPUs (AMD EPYC, Intel Xeon)."]}